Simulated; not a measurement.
{"reaction": "Hf(CH3)2Cp2 + cyclo[CH2SiH2CH2SiH2] → Hf(CH2SiH2CH2SiH2(cyclo[CHCHCHCHCH]))(CH3)2Cp", "site": "cyclo[CH2SiH2CH2SiH2] stands for a carbosilane ring of two Si. The surface is a low-k SiOCH.", "what": "Exchange, which opens the ring. It breaks Hf–C and Si–C, and makes Hf–C and Si–C.", "abbreviations": {"Cp": "cyclopentadienyl, C5H5"}, "about": "In area-selective deposition, unwanted growth often starts at a few sites or flaws of the surface that should stay bare. This is one first reaction at such a site, of a precursor, a fragment of one, an inhibitor, a co-reactant or a by-product. The second reactant is a small molecule that stands for one site of a surface, and its other groups only cap the bonds that would go on into the solid. It's free in the gas, so it lacks the solid's stiffness, crowding and neighbouring sites, and a cap that bends round and binds can set a value or a trend. Each molecule is taken as a monomer, though some dimerise, as many of Al's do. The entropies and rates are those of two free molecules, so they don't give a chance of sticking to a surface. The reaction was listed by rule, so the same pair may react faster in another way, and its molecules may never have been made. A complex may be held by a cap, and needn't be the lowest. Formulas show which atoms were joined at the start, and no multiple bonds.", "method": {"program": "PySCF 2.15.1, in Gaussian basis sets with density fitting. Elements beyond Kr have scalar-relativistic core potentials, and lighter ones no relativity.", "search": "The learned potential OrbMol-v2 searched each molecule's shapes, conformers and spins. It sought the path from random guesses with the bonds half made, and by drawing the free molecules together, and followed each saddle down on both sides. Isomers of one complex are taken to interconvert freely.", "structures": "The lowest few forms of each molecule and the lowest path's saddles were relaxed in ωB97X-D3(BJ), in def2-TZVP with def2-SVP on C and H. So were that path's intermediates, and the reactants' complex and the deepest one where the potential binds them by over 34 kJ/mol, in one whole spin. That functional also gave the harmonic vibrations (by finite differences), the dipoles, the Mayer bond orders and the Hirshfeld charges, whose free atoms are spherical, spin-restricted Hartree–Fock ones.", "energies": "Single points on those structures in def2-TZVPD, with no counterpoise correction. ωB97M-V is the main method, and each molecule has the spin that is lowest in it. Open shells are unrestricted, and so is a singlet saddle, pair's complex or molecule with a partly filled d shell, where ωB97X-D3(BJ) finds that lower. Those states were tested for stability only in that functional, from which the others start. The d⁰ molecules of Cr, Ru and Os were tested too, unless a doubt says otherwise, but are taken as open shells only where all four functionals prefer that by 8 kJ/mol or more, since exact exchange favours it. Other singlet molecules are restricted and untested. r²SCAN has no exact exchange, and usually puts barriers too low. Spin–orbit coupling is left out, but for the levels of free O, OH and halogen atoms, which are from separate first-order PBE0 runs in our DFT code.", "thermal_terms": "Ideal gases at 1 bar, of rigid rotors with unscaled harmonic vibrations, each in one conformer. The entropy of modes under about 100 cm⁻¹ is damped by Grimme's formula. All the methods share these terms.", "rates": "Transition-state theory from the free reactants over each saddle, with Eckart's tunnelling. That is in series with their meeting, as hard spheres 5 Å across, and with the products' parting, by detailed balance with such a meeting (or for a single product, with its falling apart at kT/h). They're forward rates, in the limit of high pressure, with any complex in a steady state. An error of 10 kJ/mol changes one eightfold at 300 °C. The shared entropies' error can be tenfold too, and isn't in the spread."}, "known_errors": ["Against measurements on small molecules, ωB97M-V missed three of our five marks. Its reaction enthalpies are off by 7 kJ/mol on average (8%) in 27 cases with no transition metal, which passed, and by 20 (24%) in 14 with one, which missed. Its 16 rates of abstraction are off threefold on average, which passed. Its 12 other rates are off twentyfold, and their changes between like cases by 106%, which missed. The worst are its only two of transition metals: Ti(NMe2)4 with NH3 is ten million times too slow, for no known reason, and Fe(CO)4 with H2, which changes spin, 20,000 times too fast. Its 20 activation energies are off by 7 kJ/mol (42%), which missed. In that order CCSD(T), which lacks that Ti case, is off by 6%, 16%, elevenfold, eightfold and 21%. Four more cases have no calculated rate. Nearly all the rates are of silanes and germanes, and none is of Mo, W, Ru, Rh or Ir, nor of an exchange between centres, a silylation, an addition to an oxo or a transfer of O.", "In 47 random cases with a rate, most of them small, a separate search from other random starts gave one over ten times higher in 1 (2%), by 300,000 times, and over ten times lower in 2.", "DFT refines only the potential's lowest saddle for a stage, unless that fails. ", "No site's model was checked against a measurement on a surface. So a small difference between two sites may be chance."], "molecules": {"Hf(CH3)2Cp2": {"spin": "singlet", "reacting_bonds": ["Hf–C 2.50 Å, order 0.35; summed over that group's 5 donor atoms, 1.67"], "charges_e": ["Hf +0.53"], "dipole_D": 1.9, "symmetry_number": 2}, "cyclo[CH2SiH2CH2SiH2]": {"spin": "singlet", "reacting_bonds": ["Si–C 1.89 Å, order 1.03"], "charges_e": ["Si +0.34"], "dipole_D": 0.4, "symmetry_number": 2}, "Hf(CH2SiH2CH2SiH2(cyclo[CHCHCHCHCH]))(CH3)2Cp": {"spin": "singlet", "reacting_bonds": ["Hf–C 2.24 Å, order 0.89", "Si–C 1.90 Å, order 0.91"], "charges_e": ["Hf +0.62", "Si +0.34"], "dipole_D": 1.75, "symmetry_number": 1}}, "the_parted_bond_in_the_product": "Hf–C 5.06 Å, order 0.00", "reaction_enthalpy_at_298_K_kJ_mol": {"ωB97M-V": 73.9, "PW6B95-D3(BJ)": 84.0, "PBE0-D3(BJ)": 69.3, "r²SCAN-D4": 70.9, "range": "14.7 kJ/mol, 20% of their mean size", "signs": "agree"}, "of_which_zero_point_kJ_mol": -3.9, "reaction_entropy_at_298_K_J_mol_K": -146.9, "ωB97M-V_reaction_free_energy_at_1_bar_kJ_mol": {"100 °C": 130.2, "200 °C": 147.0, "300 °C": 163.7, "400 °C": 180.5}, "paths": [{"whole_spin": "singlet", "tries": 208, "path": "The lowest found. A lower one may exist.", "stages": [{"saddle_between": "the reactants' complex and the product, by descents on the potential, whose saddle is like this one", "imaginary_mode_cm-1": "149i", "enthalpy_over_the_free_reactants_at_298_K_kJ_mol": {"ωB97M-V": 206.7, "PW6B95-D3(BJ)": 189.4, "PBE0-D3(BJ)": 191.4, "r²SCAN-D4": 198.4, "range": "17.3 kJ/mol, 9% of their mean size", "signs": "agree"}, "of_which_zero_point_kJ_mol": 7.4, "entropy_at_298_K_J_mol_K": -201.4, "parting": ["Hf–C 2.60 Å, order 0.41; summed over that group's 5 donor atoms, 0.66", "Si–C 2.02 Å, order 0.74"], "forming": ["Hf–C 2.48 Å, order 0.48", "Si–C 2.39 Å, order 0.30"], "other_bonds_between_the_two": ["Hf–Si 2.91 Å, order 0.30", "Hf–H 2.14 Å, order 0.21", "C–Si 2.45 Å, order 0.33"], "charge_on_the_first_reactants_atoms_e": -0.01, "structure_Å": "Hf 0.00 0.00 0.00; C -1.28 -1.43 1.25; H -2.23 -0.89 1.42; H -0.87 -1.65 2.25; H -1.55 -2.39 0.78; C -1.75 0.94 -1.06; H -1.55 1.95 -1.45; H -2.12 0.33 -1.91; H -2.59 1.03 -0.35; C 0.86 -0.34 -2.90; H -0.11 -0.40 -3.39; C 1.98 -1.19 -3.13; H 2.00 -2.06 -3.79; C 3.12 -0.58 -2.53; H 4.12 -1.00 -2.51; C 2.71 0.60 -1.92; H 3.35 1.29 -1.36; C 1.31 0.76 -2.12; H 0.74 1.68 -1.99; C 0.98 0.56 2.25; H 1.24 -0.28 2.90; C 1.83 1.17 1.30; H 2.86 0.91 1.10; C 1.09 2.19 0.65; H 1.46 2.85 -0.13; C -0.22 2.20 1.20; H -1.03 2.87 0.91; C -0.29 1.19 2.18; H -1.16 0.93 2.78; C 1.62 -1.87 -0.19; H 2.42 -1.13 -0.19; H 1.13 -1.92 0.80; Si 2.16 -3.66 -0.34; H 3.24 -3.81 -1.35; H 2.62 -4.25 0.95; C 0.49 -4.11 -1.00; H -0.21 -4.20 -0.15; H 0.34 -4.94 -1.70; Si 0.35 -2.34 -1.70; H -0.14 -2.65 -3.08; H -0.85 -1.55 -1.21"}]}], "rates": {"°C": [100, 200, 300, 400], "log10_rate_constant_cm3_per_molecule_and_s": {"ωB97M-V": [-45.9, -39.6, -35.4, -32.5], "PW6B95-D3(BJ)": [-43.4, -37.7, -33.9, -31.2], "PBE0-D3(BJ)": [-43.7, -37.9, -34.0, -31.3], "r²SCAN-D4": [-44.7, -38.7, -34.7, -31.8], "range": [2.5, 1.9, 1.5, 1.3]}, "ωB97M-V_log10_chance_per_collision": [-36.3, -30.0, -25.9, -23.0], "ωB97M-V_limited_at_300_°C_by": "a saddle", "ωB97M-V_tunnelling_factor_at_the_highest_saddle": [1.0, 1.0, 1.0, 1.0]}, "doubts": ["Some of these results are doubtful; see the notes after them."], "notes_on_the_results": {"doubts": ["The highest saddle is also held by another of the model's groups (Hf–H 2.14 Å, order 0.21). Unless that is a neighbouring group of the site itself, a surface may not offer it, so the saddle may lie too low.", "On the potential the singlet saddle's descent towards the reactants stops in a strained form, about 160 kJ/mol over them. The way between the two wasn't sought, so the barrier may be higher."]}, "run_times": ["search over shapes, conformers and spins, with the learned potential OrbMol-v2, 2 runs (29 to 41 atoms): 193 to 599 s each on 16 vCPUs (AMD EPYC).", "ωB97X-D3(BJ) relaxations and vibrations, and single points in four functionals, in PySCF (29 atoms): 4,411 s on 8 vCPUs (AMD EPYC).", "search over shapes, conformers and spins, with the learned potential OrbMol-v2 (12 atoms): 24 s on 4 vCPUs (AMD EPYC).", "ωB97X-D3(BJ) relaxations and vibrations, and single points in four functionals, in PySCF (12 atoms): 348 s on 4 vCPUs (AMD EPYC).", "ωB97X-D3(BJ) relaxations and vibrations, and single points in four functionals, in PySCF (41 atoms): 6,807 s on 32 vCPUs (AMD EPYC).", "search for a reaction's path, with the learned potential OrbMol-v2, 2 runs (41 atoms): 5,065 to 6,067 s each on 16 vCPUs (AMD EPYC).", "ωB97X-D3(BJ) saddle search and vibrations, and single points in four functionals, in PySCF (41 atoms): 5,215 s on 32 vCPUs (AMD EPYC)."]}